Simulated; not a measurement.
{"material": "Fddd Sc₂Se₃(001) on Pm-3m SrTiO₃(110)", "family": "junctions of semiconductors and insulators", "design": {"substrate": "SrTiO3", "film": "Sc2Se3", "fit": 1}, "method": "One abrupt interface between two stoichiometric slabs in vacuum, at 0 K, with the film strained to the substrate. Indices are on the axes of each space group's standard setting. Each crystal was relaxed beforehand in r²SCAN+rVV10 in VASP. The learned potential PET-MAD ranked its faces and endings, and with D3 chose the arrangement, and but for magnetic metals and some other magnets set the film's thinning and inner displacements and each slab's far face, which DFT holds as they are. r²SCAN+rVV10 in our DFT code (PAW, 480 eV, dipole correction) relaxed up to 6 Å on each side of the interface, and the same atoms of each slab alone, for up to three pairs of endings. The values are those of the pair with the highest work of separation less the cost of its two cuts, which is the potential's less what the bare slabs gain in DFT. Band edges are those of the unstrained bulk crystals in HSE06, plus any spin–orbit shift from r²SCAN in VASP, lined up by the atoms' potentials in each slab's middle, and followed to the interface along any field there.", "check_against_measurements": {"summary": "The valence offsets were compared with published measurements on 103 pairs, whatever face was measured, and the conduction offsets on 40, many of them derived from measured gaps. They were 0.91 and 0.93 eV off (root mean square). Half of the valence offsets were within 0.38 eV, but 19 missed by over 1 eV, and the worst by 3.9 eV. Sorted afterwards, those with a face that is said to be made neutral by a partly filled plane, or with a warning of a field, did no better than predicting no change, and those with a gap of over 6 eV were about 1.2 eV off. The work and the dipole are unchecked. About a fifth of the library was added after this comparison: most of its magnets, ordered alloys and semimetals, every crystal of over 24 atoms, and those with Pr, Nd or a noble gas.", "properties": {"valence offset": {"bar": "missed, with a mean error in a change of 0.92 eV, against a bar of 0.35 and 1.76 for predicting no change", "least_change_taken_as_resolved": "0.95 eV"}, "conduction offset": {"bar": "missed, with a mean error in a change of 0.70 eV, against a bar of 0.35 and 1.42 for predicting no change", "least_change_taken_as_resolved": "0.95 eV"}}}, "known_limit": "Our DFT code often warns that a k-mesh, which is shifted off Γ, lacks the crystal's symmetry. For 107 bulk crystals with that warning, the HSE06 gaps were within 0.1 eV of VASP's. Its effect on the slabs is untested.", "warnings": ["Nothing tests how far the two crystals would react in time, or whether this interface could be grown. Other faces, endings or oxygen contents can give very different values."], "caution": "Some of these results are doubtful; see the notes after them.", "substrate": {"formula": "SrTiO3", "space_group": "Pm-3m", "lattice_lengths_A": [3.902, 3.902, 3.902], "face": "(110)", "cells_in_the_ending": 1, "outer_planes_before_relaxing": "O, SrTiO at 1.4 Å, O₂ at 2.8 Å (the cut goes through a plane of O₂, and leaves it partly filled, with O)", "on_the_relaxed_bare_face": "each element's outermost atom lies at a depth of 0.0 Å for O, 1.0 Å for Ti and 1.0 Å for Sr", "hse06_gap_eV": 3.34, "r2scan_rvv10_gap_without_spin_orbit_coupling_eV": 2.27, "spin_orbit_coupling_included": true, "bare_ionisation_energy_eV": 7.16, "bare_electron_affinity_eV": 3.83}, "film": {"formula": "Sc2Se3", "space_group": "Fddd", "lattice_lengths_A": [7.689, 10.84, 23.003], "face": "(001)", "cells_in_the_ending": 1, "outer_planes_before_relaxing": "ScSe₂, Sc₂Se₂ at 1.9 Å", "on_the_relaxed_bare_face": "each element's outermost atom lies at a depth of 0.0 Å for Se and 0.3 Å for Sc", "note": "The lattice lengths are the unstrained crystal's, and the bare levels the strained film's.", "hse06_gap_eV": 1.25, "r2scan_rvv10_gap_without_spin_orbit_coupling_eV": 0.9, "spin_orbit_coupling_included": true, "bare_ionisation_energy_eV": 5.5, "bare_electron_affinity_eV": 4.26}, "fit": "1 cell of Sc₂Se₃(001) on 2 of SrTiO₃(110), with [1-10] along [1-11], in 43.1 Å² and 110 atoms; the film is strained by +1.8% and +1.5% in the plane and −0.6% along its normal", "values": {"valence_offset_eV": 1.73, "conduction_offset_eV": -0.35, "work_of_separation_J_per_m2": 1.33, "shortest_distance_across_A": 1.91, "interface_dipole_eV": 0.08, "alignment": "straddling (type I), with the lower conduction edge in Sc₂Se₃ and the higher valence edge in Sc₂Se₃"}, "standard_errors": {}, "definitions": {"valence_offset_eV": "The film's valence edge less the substrate's.", "conduction_offset_eV": "The film's conduction edge less the substrate's.", "work_of_separation_J_per_m2": "The energy to part the interface into two relaxed slabs, with the film still strained.", "shortest_distance_across_A": "The shortest distance between an atom of the substrate and one of the film.", "interface_dipole_eV": "How far joining raises the film's levels against the substrate's, from where a common vacuum level puts them."}, "search": ["the learned potential PET-MAD, with D3's dispersion, relaxed 32 placings, and has a work of separation of 1.40 J/m² for this one", "SrTiO₃ ends, before relaxing and in one cell of its face, in O, SrTiO at 1.4 Å, O₂ at 2.8 Å (the cut goes through a plane of O₂, and leaves it partly filled, with O)", "Sc₂Se₃ ends, before relaxing and in one cell of its face, in ScSe₂, Sc₂Se₂ at 1.9 Å"], "other_endings": [], "bonding": "shortest distance across 1.91 Å (Sc–O, the film's atom first); contacts within 1.17 times their covalent radii and 0.7 Å of both atoms' shortest: Sc–O 2.3 per nm² at 1.91 Å, Se–Ti 4.6 per nm² at 3.02–3.06 Å, Se–Sr 9.3 per nm² at 3.54–3.59 Å", "structure": {"cell_A": [[3.902, 5.518, 0.0], [-3.902, 5.518, 0.0], [0.0, 0.0, 56.0]], "symbols": "O Sr Ti O O O Sr Ti O O O Sr Ti O O O Sr Ti O O O Sr Ti O O O Sr Ti O O O Sr Ti O O O Sr Ti O O O Sr Ti O O O Sr Ti O O O Sr Ti O O O Sr Ti O O O Sr Ti O O O Sr Ti O O Sc Se Se Sc Se Se Sc Se Se Sc Sc Se Se Sc Se Se Sc Se Se Sc Sc Se Se Sc Se Se Sc Se Se Sc Sc Se Se Sc Se Se Sc Se Se Sc", "substrate_atoms": 70, "positions_from_the_learned_potential_A": [[1.95, 4.44, 7.42], [0.0, 0.07, 8.5], [1.95, 3.03, 8.45], [0.0, 2.6, 8.32], [-1.95, 6.72, 9.74], [1.95, 3.96, 10.0], [0.0, 2.79, 11.27], [-1.95, 5.58, 11.22], [0.0, 11.02, 11.23], [1.95, 4.14, 12.62], [-1.95, 6.9, 12.62], [0.0, 0.0, 14.0], [1.95, 2.76, 14.0], [-0.0, 2.76, 14.0], [-1.95, 6.9, 15.38], [1.95, 4.14, 15.38], [-0.0, 2.76, 16.76], [-1.95, 5.52, 16.76], [0.0, 0.0, 16.76], [1.95, 4.14, 18.13], [-1.95, 6.9, 18.13], [0.0, 0.0, 19.51], [1.95, 2.76, 19.51], [-0.0, 2.76, 19.51], [-1.95, 6.93, 20.97], [1.95, 4.17, 20.82], [-0.02, 2.76, 22.23], [-1.95, 5.51, 22.27], [0.01, 11.0, 22.28], [1.95, 3.9, 23.45], [-1.95, 6.68, 23.84], [0.01, 0.07, 25.07], [1.94, 2.84, 24.9], [0.02, 2.65, 25.0], [1.95, 4.35, 26.05], [-1.95, 4.44, 7.42], [0.0, 5.59, 8.5], [-1.95, 3.03, 8.45], [0.0, 8.12, 8.32], [1.95, 6.72, 9.74], [-1.95, 3.96, 10.0], [0.0, 8.31, 11.27], [1.95, 5.58, 11.22], [0.0, 5.5, 11.23], [-1.95, 4.14, 12.62], [1.95, 6.9, 12.62], [-0.0, 5.52, 14.0], [1.95, 8.28, 14.0], [-0.0, 8.28, 14.0], [1.95, 6.9, 15.38], [-1.95, 4.14, 15.38], [-0.0, 8.28, 16.76], [1.95, 5.52, 16.76], [-0.0, 5.52, 16.76], [-1.95, 4.14, 18.13], [1.95, 6.9, 18.13], [-0.0, 5.52, 19.51], [1.95, 8.28, 19.51], [-0.0, 8.28, 19.51], [1.95, 6.94, 20.96], [-1.95, 4.18, 20.83], [0.01, 8.28, 22.23], [1.95, 5.56, 22.29], [-0.0, 5.48, 22.28], [-1.95, 3.93, 23.46], [1.95, 6.64, 23.8], [-0.01, 5.59, 25.07], [-1.96, 2.96, 25.07], [-0.01, 8.16, 25.01], [-1.95, 4.36, 26.07], [0.02, 1.52, 48.21], [0.03, 4.07, 48.58], [0.01, 9.99, 48.58], [-1.94, 4.27, 46.75], [1.93, 7.01, 46.6], [-1.9, 7.05, 46.6], [1.97, 4.27, 46.74], [0.05, 9.85, 44.81], [-0.02, 4.21, 44.81], [0.02, 1.51, 44.71], [-1.93, 4.27, 42.86], [-1.97, 6.99, 42.84], [2.01, 7.07, 42.84], [0.02, 7.03, 41.0], [-0.02, 4.27, 40.97], [0.06, 9.79, 40.97], [0.02, 1.51, 40.93], [1.93, 7.08, 39.1], [-1.89, 6.99, 39.1], [-1.93, 4.27, 39.07], [0.02, 7.03, 37.15], [0.06, 9.75, 37.12], [-0.02, 4.31, 37.12], [1.97, 4.27, 35.29], [-1.89, 7.03, 35.25], [1.93, 7.03, 35.25], [-1.93, 4.27, 35.22], [0.06, 4.32, 33.38], [-0.02, 9.75, 33.38], [0.02, 7.03, 33.36], [1.97, 4.27, 31.48], [1.94, 6.97, 31.42], [-1.9, 7.09, 31.42], [0.01, 1.51, 29.53], [0.07, 9.81, 29.62], [-0.03, 4.25, 29.62], [0.02, 7.03, 29.51], [-1.94, 7.09, 27.66], [1.98, 6.98, 27.68], [1.97, 4.23, 27.96]], "relaxed_positions_A": [[1.95, 4.44, 7.42], [0.0, 0.07, 8.5], [1.95, 3.03, 8.45], [0.0, 2.6, 8.32], [-1.95, 6.72, 9.74], [1.95, 3.96, 10.0], [0.0, 2.79, 11.27], [-1.95, 5.58, 11.22], [0.0, 11.02, 11.23], [1.95, 4.14, 12.62], [-1.95, 6.9, 12.62], [0.0, 0.0, 14.0], [1.95, 2.76, 14.0], [0.0, 2.76, 14.0], [-1.95, 6.9, 15.38], [1.95, 4.14, 15.38], [0.0, 2.76, 16.76], [-1.95, 5.52, 16.76], [0.0, 0.0, 16.76], [1.95, 4.14, 18.13], [-1.95, 6.9, 18.13], [0.0, 0.0, 19.51], [1.95, 2.76, 19.51], [0.0, 2.76, 19.51], [-1.95, 6.93, 20.97], [1.95, 4.17, 20.82], [-0.02, 2.76, 22.23], [-1.95, 5.51, 22.27], [0.01, 11.0, 22.28], [1.95, 3.9, 23.44], [-1.95, 6.67, 23.84], [0.01, 0.07, 25.07], [1.95, 2.84, 24.9], [0.02, 2.65, 24.99], [1.95, 4.35, 26.05], [-1.95, 4.44, 7.42], [0.0, 5.59, 8.5], [-1.95, 3.03, 8.45], [0.0, 8.12, 8.32], [1.95, 6.72, 9.74], [-1.95, 3.96, 10.0], [0.0, 8.31, 11.27], [1.95, 5.58, 11.22], [0.0, 5.5, 11.23], [-1.95, 4.14, 12.62], [1.95, 6.9, 12.62], [0.0, 5.52, 14.0], [1.95, 8.28, 14.0], [0.0, 8.28, 14.0], [1.95, 6.9, 15.38], [-1.95, 4.14, 15.38], [0.0, 8.28, 16.76], [1.95, 5.52, 16.76], [0.0, 5.52, 16.76], [-1.95, 4.14, 18.13], [1.95, 6.9, 18.13], [0.0, 5.52, 19.51], [1.95, 8.28, 19.51], [0.0, 8.28, 19.51], [1.95, 6.93, 20.96], [-1.95, 4.18, 20.83], [0.02, 8.27, 22.23], [1.95, 5.56, 22.29], [-0.0, 5.48, 22.28], [-1.95, 3.92, 23.46], [1.95, 6.64, 23.8], [-0.01, 5.58, 25.07], [-1.95, 2.96, 25.06], [-0.01, 8.16, 25.0], [-1.95, 4.36, 26.06], [0.02, 1.52, 48.23], [0.03, 4.08, 48.6], [0.0, 9.99, 48.6], [-1.94, 4.28, 46.77], [1.93, 7.02, 46.61], [-1.9, 7.05, 46.61], [1.97, 4.28, 46.75], [0.05, 9.85, 44.82], [-0.02, 4.22, 44.82], [0.02, 1.52, 44.72], [-1.93, 4.27, 42.88], [-1.98, 6.99, 42.85], [2.01, 7.08, 42.85], [0.02, 7.03, 41.02], [-0.02, 4.28, 40.98], [0.06, 9.79, 40.98], [0.02, 1.52, 40.95], [1.92, 7.08, 39.12], [-1.89, 6.99, 39.12], [-1.93, 4.28, 39.09], [0.02, 7.04, 37.16], [0.05, 9.75, 37.14], [-0.03, 4.32, 37.14], [1.97, 4.28, 35.3], [-1.89, 7.03, 35.27], [1.93, 7.04, 35.27], [-1.93, 4.28, 35.23], [0.05, 4.32, 33.4], [-0.02, 9.75, 33.4], [0.02, 7.03, 33.37], [1.97, 4.28, 31.5], [1.93, 6.97, 31.43], [-1.9, 7.1, 31.42], [0.01, 1.52, 29.54], [0.07, 9.81, 29.63], [-0.03, 4.26, 29.63], [0.02, 7.04, 29.52], [-1.95, 7.1, 27.68], [1.98, 6.98, 27.68], [1.97, 4.24, 27.95]], "largest_force_eV_per_A": 0.034}, "notes_on_the_results": {"warnings": ["SrTiO₃'s bare levels, and so the dipole, are those of its partly filled plane, and may be far from a real surface's. So may the line-up, where the crystals hardly bond."]}, "run_times": ["structure search with the learned potential PET-MAD and D3 (110 atoms): 186 s on 16 vCPUs (Intel Xeon).", "r²SCAN+rVV10 potentials and edges of a bulk crystal in our DFT code, 2 runs (5 to 20 atoms): 4 to 9 s each on 16 vCPUs (AMD EPYC).", "HSE06 band edges of a bulk crystal in our DFT code (5 atoms): 5 s on 16 vCPUs (Intel Xeon).", "HSE06 band edges of a bulk crystal in our DFT code (20 atoms): 35 s on 60 vCPUs (AMD EPYC).", "r²SCAN+rVV10 relaxation of a slab in our DFT code, 3 runs (40 to 110 atoms): 59 to 426 s each on 16 vCPUs (AMD EPYC, Intel Xeon).", "r²SCAN+rVV10 single point of a slab in our DFT code, 3 runs (40 to 110 atoms): 28 to 142 s each on 16 vCPUs (AMD EPYC, Intel Xeon)."]}